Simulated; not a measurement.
{"material": "Pm-3m LaSn₃(110) on P2₁/c Ca₃WO₆(10-1)", "family": "metals on semiconductors and insulators", "design": {"substrate": "Ca3WO6", "film": "LaSn3", "fit": 1}, "method": "One abrupt interface between two stoichiometric slabs in vacuum, at 0 K, with the film strained to the substrate. Indices are on the axes of each space group's standard setting. Each crystal was relaxed beforehand in r²SCAN+rVV10 in VASP. The learned potential PET-MAD ranked its faces and endings, and with D3 chose the arrangement, and but for magnetic metals and some other magnets set the film's thinning and inner displacements and each slab's far face, which DFT holds as they are. r²SCAN+rVV10 in our DFT code (PAW, 480 eV, dipole correction) relaxed up to 6 Å on each side of the interface, and the same atoms of each slab alone, for up to three pairs of endings. The values are those of the pair with the highest work of separation less the cost of its two cuts, which is the potential's less what the bare slabs gain in DFT. Band edges are those of the unstrained bulk crystals in HSE06, plus any spin–orbit shift from r²SCAN in VASP, lined up by the atoms' potentials in each slab's middle, and followed to the interface along any field there.", "check_against_measurements": {"summary": "The barriers were compared with published measurements on 249 pairs, whatever face was measured and with a pair's two barriers related by its measured gap, and were 0.45 eV off for electrons and 0.53 for holes (root mean square), with the largest misses on wide gaps. Their differences between two substrates under one metal beat predicting none, though for electrons only narrowly without the gaps of over 5 eV, but those between two metals on one substrate didn't: they were 0.44 eV off against 0.38, though 70% of those measured at 0.2 eV or more had the right sign. The works were compared with those of 62 pairs, mostly from liquid drops on ceramics or glass and then raised by 28% (the median by which the solid metals' calculated surface energies exceed their liquids' measured surface tensions), and were 0.76 J/m² too high on average, most of all on nitrides, SiC and diamond, and their differences were worse than predicting none (1.04 against 0.54 J/m²). The dipole is unchecked. Where two metals' barriers were calculated to differ by 0.65 eV or more, the measured difference was typically a third of that, so a ranking of metals is the calculation's, and may not hold in real contacts. The 25 electron barriers that were calculated at 0.6 eV or less, with 1.5 eV or more for holes, were 0.5 eV too low on average. About a fifth of the library was added after this comparison: most of its magnets, ordered alloys and semimetals, every crystal of over 24 atoms, and those with Pr, Nd or a noble gas. Eleven electron barriers with those metals, seven of them Cr's, were then 0.77 eV off, or 0.43 without Cr on BN, which was 2.2 eV too low. Three more were stopped unfinished.", "properties": {"electron barrier": {"bar": "missed, with an error in a change of substrate of 0.63 eV, against a bar of 0.40 and 1.31 for predicting no change", "least_change_taken_as_resolved": "0.65 eV"}, "hole barrier": {"bar": "missed, with an error in a change of substrate of 0.80 eV, against a bar of 0.40 and 1.71 for predicting no change", "least_change_taken_as_resolved": "0.8 eV"}}, "failed": {"a barrier's change between two metals on one substrate": "an error of 0.44 eV, against a bar of 0.40 and 0.38 for predicting no change", "work of separation": "an error in a change of 1.04 J/m², against a bar of 0.45 and 0.54 for predicting no change"}}, "known_limit": "Against measurements of liquid metals on crystals with a gap, this method's works of separation did worse than predicting no change. They are those of ideal, clean faces, and can be many times the measured ones, above all on diamond, SiC and nitrides.", "warnings": ["Nothing tests how far the two crystals would react in time, or whether this interface could be grown. Other faces, endings or oxygen contents can give very different values."], "substrate": {"formula": "Ca3WO6", "space_group": "P2_1/c", "lattice_lengths_A": [5.518, 5.811, 9.664], "face": "(10-1)", "cells_in_the_ending": 1, "outer_planes_before_relaxing": "O₂, O at 0.5 Å, Ca₃W at 1.2 Å, O₂ at 2.0 Å", "on_the_relaxed_bare_face": "each element's outermost atom lies at a depth of 0.0 Å for O, 0.6 Å for Ca and 1.0 Å for W", "hse06_gap_eV": 4.62, "r2scan_rvv10_gap_without_spin_orbit_coupling_eV": 3.63, "spin_orbit_coupling_included": true, "bare_ionisation_energy_eV": 7.22, "bare_electron_affinity_eV": 2.6}, "film": {"formula": "LaSn3", "space_group": "Pm-3m", "lattice_lengths_A": [4.781, 4.781, 4.781], "face": "(110)", "cells_in_the_ending": 1, "outer_planes_before_relaxing": "LaSn, Sn₂ at 1.7 Å", "on_the_relaxed_bare_face": "each element's outermost atom lies at a depth of 0.0 Å for Sn and 0.3 Å for La", "note": "The lattice lengths are the unstrained crystal's, and the bare levels the strained film's.", "bare_work_function_eV": 3.31}, "fit": "3 cells of LaSn₃(110) on 2 of Ca₃WO₆(10-1), with [1-11] along [101], in 92.6 Å² and 188 atoms; the film is strained by −0.8% and −3.8% in the plane and +2.5% along its normal", "values": {"electron_barrier_eV": 0.44, "hole_barrier_eV": 4.18, "work_of_separation_J_per_m2": 1.1, "shortest_distance_across_A": 2.16, "interface_dipole_eV": 0.28}, "standard_errors": {"work_of_separation_J_per_m2": 0.05, "electron_barrier_eV": 0.18, "hole_barrier_eV": 0.18, "interface_dipole_eV": 0.09, "shortest_distance_across_A": 0.1}, "definitions": {"electron_barrier_eV": "The substrate's conduction edge less the Fermi level.", "hole_barrier_eV": "The Fermi level less the substrate's valence edge.", "work_of_separation_J_per_m2": "The energy to part the interface into two relaxed slabs, with the film still strained.", "shortest_distance_across_A": "The shortest distance between an atom of the substrate and one of the film.", "interface_dipole_eV": "How far joining raises the film's levels against the substrate's, from where a common vacuum level puts them.", "standard_errors": "Rough allowances for tied endings, a field in a slab, charge in r²SCAN's bands or a semimetal's gap on the k-mesh. They aren't statistical, and leave out the method's own error."}, "search": ["the learned potential PET-MAD, with D3's dispersion, relaxed 128 placings of 6 pairs of endings, and has a work of separation of 1.16 J/m² for this one", "Ca₃WO₆ ends, before relaxing and in one cell of its face, in O₂, O at 0.5 Å, Ca₃W at 1.2 Å, O₂ at 2.0 Å", "LaSn₃ ends, before relaxing and in one cell of its face, in LaSn, Sn₂ at 1.7 Å"], "other_endings": ["in the same DFT with Ca₃WO₆ ending in O, O₂ at 0.8 Å, Ca₃W at 1.6 Å, O₂ at 2.3 Å (the cut goes through a plane of O₂, and leaves it partly filled, with O) and LaSn₃ ending in Sn, LaSn at 1.7 Å (the cut goes through a plane of Sn₂, and leaves it partly filled, with Sn), which ranks 0.02 J/m² behind: electron barrier 0.79 eV, hole barrier 3.83 eV, dipole +0.46 eV and work of separation 1.19 J/m², with a bare ionisation energy of 7.51 eV for Ca₃WO₆, a bare work function of 4.14 eV for LaSn₃ and La–O nearest across (its joined cell's furthest atom, of Sn, moved 3.66 Å; less sure, for a rearranged joined cell)", "in the same DFT with Ca₃WO₆ ending in O, O₂ at 0.8 Å, Ca₃W at 1.6 Å, O₂ at 2.3 Å (the cut goes through a plane of O₂, and leaves it partly filled, with O), which ranks 0.12 J/m² behind: electron barrier 0.50 eV, hole barrier 4.12 eV, dipole −0.08 eV and work of separation 1.08 J/m², with a bare ionisation energy of 7.51 eV for Ca₃WO₆ and La–O nearest across (its joined cell's furthest atom, of Sn, moved 1.35 Å; less sure, for a rearranged joined cell)", "another pair of endings ties with the first, in this ranking or in the potential's alone, so its values could have come first"], "bonding": "shortest distance across 2.16 Å (Sn–O, the film's atom first); contacts within 1.17 times their covalent radii and 0.7 Å of both atoms' shortest: Sn–O 1.1 per nm² at 2.16 Å, La–O 5.4 per nm² at 2.21–2.73 Å, Sn–W 2.2 per nm² at 3.08–3.43 Å, Sn–Ca 2.2 per nm² at 3.43–3.65 Å", "structure": {"cell_A": [[0.0, 7.967, 0.0], [-11.623, 0.0, 0.0], [0.0, 0.0, 46.08]], "symbols": "O O O Ca Ca W Ca O O O O O O Ca Ca W Ca O O O O O O Ca Ca W Ca O O O O O O Ca Ca W Ca O O O O O O Ca Ca W Ca O O O O O O Ca Ca W Ca O O O O O O Ca Ca W Ca O O O O O O Ca Ca W Ca O O O O O O Ca Ca W Ca O O O O O O Ca Ca W Ca O O O O O O Ca Ca W Ca O O O O O O Ca Ca W Ca O O O O O O Ca Ca W Ca O O O O O O Ca Ca W Ca O O O Sn Sn La Sn Sn Sn La Sn Sn Sn La Sn Sn Sn La Sn Sn Sn La Sn Sn Sn La Sn Sn Sn La Sn Sn Sn La Sn Sn Sn La Sn Sn Sn La Sn Sn Sn La Sn Sn Sn La Sn", "substrate_atoms": 140, "positions_from_the_learned_potential_A": [[-3.45, 0.06, 6.95], [-4.04, 3.93, 7.16], [-6.1, 5.63, 7.14], [-2.71, 1.99, 7.7], [-5.48, 7.88, 7.62], [-5.7, 4.01, 7.94], [-2.67, 6.05, 7.59], [-0.35, 2.25, 7.55], [-1.67, 4.22, 8.75], [-1.65, 7.49, 9.19], [-5.02, 4.11, 9.64], [-4.42, 7.25, 9.65], [-3.27, 1.68, 9.93], [-0.34, 5.97, 10.57], [-2.91, 3.92, 10.6], [-2.88, 7.86, 10.58], [-5.43, 1.93, 10.88], [-2.58, 6.09, 11.28], [-1.31, 0.53, 11.59], [-1.05, 3.48, 11.85], [-3.92, 0.33, 12.19], [-4.21, 3.34, 12.46], [-5.5, 5.71, 12.74], [-2.56, 1.88, 13.29], [-5.81, 7.9, 13.38], [-5.81, 3.92, 13.38], [-3.25, 5.96, 13.47], [-0.31, 2.12, 14.02], [-1.6, 4.49, 14.3], [-1.89, 7.5, 14.57], [-4.8, 4.33, 14.95], [-4.51, 7.34, 15.22], [-3.22, 1.74, 15.5], [-0.35, 5.88, 16.05], [-2.91, 3.93, 16.14], [-2.91, 7.92, 16.14], [-5.46, 1.99, 16.23], [-2.59, 6.13, 16.78], [-1.3, 0.52, 17.06], [-1.02, 3.54, 17.33], [-3.92, 0.36, 17.71], [-4.21, 3.38, 17.98], [-5.5, 5.74, 18.26], [-2.56, 1.91, 18.81], [-5.81, 7.93, 18.9], [-5.81, 3.95, 18.9], [-3.25, 5.99, 18.99], [-0.31, 2.16, 19.54], [-1.6, 4.52, 19.82], [-1.89, 7.54, 20.09], [-4.76, 4.44, 20.44], [-4.55, 7.47, 20.8], [-3.16, 1.78, 21.11], [-0.4, 5.91, 21.38], [-2.95, 3.96, 21.61], [-2.88, 7.93, 21.7], [-5.46, 1.7, 21.63], [-2.61, 6.13, 22.27], [-1.29, 0.46, 22.63], [-0.89, 3.9, 22.71], [-3.96, 0.37, 23.29], [-4.02, 3.69, 23.65], [-5.64, 5.78, 23.93], [-2.7, 1.98, 24.39], [-5.89, 0.04, 24.65], [-5.91, 3.92, 24.22], [-3.23, 5.79, 24.44], [-0.37, 2.06, 24.68], [-1.68, 4.23, 25.28], [-1.83, 7.09, 25.64], [-9.26, 0.06, 6.95], [-9.85, 3.93, 7.16], [-0.29, 5.63, 7.14], [-8.52, 1.99, 7.7], [-11.29, 7.88, 7.62], [-11.52, 4.01, 7.94], [-8.48, 6.05, 7.59], [-6.17, 2.25, 7.55], [-7.48, 4.22, 8.75], [-7.46, 7.49, 9.19], [-10.83, 4.11, 9.64], [-10.23, 7.25, 9.65], [-9.08, 1.68, 9.93], [-6.15, 5.97, 10.57], [-8.72, 3.92, 10.6], [-8.69, 7.86, 10.58], [-11.24, 1.93, 10.88], [-8.39, 6.09, 11.28], [-7.12, 0.53, 11.59], [-6.86, 3.48, 11.85], [-9.73, 0.33, 12.19], [-10.02, 3.34, 12.46], [-11.31, 5.71, 12.74], [-8.37, 1.88, 13.29], [0.0, 7.9, 13.38], [0.0, 3.92, 13.38], [-9.06, 5.96, 13.47], [-6.12, 2.12, 14.02], [-7.42, 4.49, 14.3], [-7.7, 7.5, 14.57], [-10.61, 4.33, 14.95], [-10.32, 7.34, 15.22], [-9.03, 1.74, 15.5], [-6.16, 5.88, 16.05], [-8.72, 3.93, 16.14], [-8.72, 7.92, 16.14], [-11.28, 1.99, 16.23], [-8.41, 6.13, 16.78], [-7.11, 0.52, 17.06], [-6.83, 3.54, 17.33], [-9.73, 0.36, 17.71], [-10.02, 3.38, 17.98], [-11.31, 5.74, 18.26], [-8.37, 1.91, 18.81], [0.0, 7.93, 18.9], [0.0, 3.95, 18.9], [-9.06, 5.99, 18.99], [-6.12, 2.16, 19.54], [-7.42, 4.52, 19.82], [-7.7, 7.54, 20.09], [-10.59, 4.37, 20.47], [-10.31, 7.34, 20.73], [-9.03, 1.75, 21.06], [-6.14, 5.93, 21.51], [-8.68, 3.94, 21.62], [-8.73, 7.92, 21.67], [-11.29, 1.96, 21.75], [-8.38, 6.11, 22.3], [-7.18, 0.53, 22.68], [-6.53, 3.48, 22.55], [-9.88, 0.32, 23.17], [-10.03, 3.45, 23.42], [-11.03, 5.58, 24.84], [-8.61, 1.9, 24.36], [-0.02, 7.85, 24.58], [-0.03, 3.84, 24.35], [-8.76, 5.95, 24.54], [-5.58, 2.34, 25.23], [-7.63, 4.03, 24.85], [-8.05, 7.95, 25.42], [-3.38, 5.18, 39.13], [-5.55, 0.2, 39.12], [-6.4, 5.34, 37.49], [-4.47, 2.68, 37.67], [-5.43, 0.02, 35.82], [-3.51, 5.36, 35.81], [-4.47, 2.68, 34.16], [-6.41, 5.34, 34.16], [-3.5, 5.34, 32.43], [-5.44, 0.03, 32.43], [-6.44, 5.34, 30.78], [-4.46, 2.73, 30.81], [-5.53, 0.1, 29.16], [-3.68, 5.65, 28.8], [-4.71, 2.77, 27.51], [-6.21, 5.57, 27.21], [-11.13, 7.83, 39.13], [-1.68, 2.85, 39.12], [-2.53, 0.03, 37.49], [-0.59, 5.34, 37.67], [-1.56, 2.67, 35.82], [-11.26, 0.05, 35.81], [-0.6, 5.34, 34.16], [-2.53, 0.03, 34.16], [-11.25, 0.03, 32.43], [-1.56, 2.68, 32.43], [-2.5, 0.03, 30.74], [-0.56, 5.38, 30.67], [-1.71, 2.87, 29.06], [-11.54, 0.48, 28.52], [-0.81, 5.49, 27.17], [-2.81, 0.21, 27.19], [-7.26, 2.52, 39.13], [-9.43, 5.51, 39.12], [-10.28, 2.68, 37.49], [-8.34, 0.03, 37.67], [-9.3, 5.33, 35.82], [-7.39, 2.7, 35.81], [-8.34, 0.03, 34.16], [-10.28, 2.68, 34.16], [-7.38, 2.68, 32.43], [-9.31, 5.34, 32.43], [-10.32, 2.68, 30.75], [-8.37, 0.06, 30.86], [-9.55, 5.43, 28.95], [-7.68, 3.15, 28.67], [-8.38, 0.16, 27.6], [-10.3, 2.89, 27.13]], "relaxed_positions_A": [[-3.45, 0.06, 6.95], [-4.04, 3.93, 7.16], [-6.1, 5.63, 7.14], [-2.71, 1.99, 7.7], [-5.48, 7.88, 7.62], [-5.7, 4.01, 7.94], [-2.67, 6.05, 7.59], [-0.35, 2.25, 7.55], [-1.67, 4.22, 8.75], [-1.65, 7.49, 9.19], [-5.02, 4.11, 9.64], [-4.42, 7.25, 9.65], [-3.27, 1.68, 9.93], [-0.34, 5.97, 10.57], [-2.91, 3.92, 10.6], [-2.88, 7.86, 10.58], [-5.43, 1.93, 10.88], [-2.58, 6.09, 11.28], [-1.31, 0.53, 11.59], [-1.05, 3.48, 11.85], [-3.92, 0.33, 12.19], [-4.21, 3.34, 12.46], [-5.5, 5.71, 12.74], [-2.56, 1.88, 13.29], [-5.81, 7.9, 13.38], [-5.81, 3.92, 13.38], [-3.25, 5.96, 13.47], [-0.31, 2.12, 14.02], [-1.6, 4.49, 14.3], [-1.89, 7.5, 14.57], [-4.8, 4.33, 14.95], [-4.51, 7.34, 15.22], [-3.22, 1.74, 15.5], [-0.35, 5.88, 16.05], [-2.91, 3.93, 16.14], [-2.91, 7.92, 16.14], [-5.46, 1.99, 16.23], [-2.59, 6.13, 16.78], [-1.3, 0.52, 17.06], [-1.02, 3.54, 17.33], [-3.92, 0.36, 17.71], [-4.21, 3.38, 17.98], [-5.5, 5.74, 18.26], [-2.56, 1.91, 18.81], [-5.81, 7.93, 18.9], [-5.81, 3.95, 18.9], [-3.25, 5.99, 18.99], [-0.31, 2.16, 19.54], [-1.6, 4.52, 19.82], [-1.89, 7.54, 20.09], [-4.75, 4.42, 20.41], [-4.55, 7.45, 20.77], [-3.17, 1.77, 21.05], [-0.39, 5.86, 21.46], [-2.91, 3.94, 21.63], [-2.89, 7.94, 21.7], [-5.46, 1.76, 21.67], [-2.64, 6.14, 22.26], [-1.31, 0.46, 22.62], [-0.92, 3.84, 22.76], [-3.98, 0.41, 23.24], [-4.09, 3.66, 23.59], [-5.65, 5.8, 23.93], [-2.68, 2.05, 24.4], [-5.92, 0.04, 24.64], [-5.93, 3.94, 24.26], [-3.24, 5.75, 24.43], [-0.36, 1.99, 24.73], [-1.74, 4.21, 25.23], [-1.87, 7.06, 25.64], [-9.26, 0.06, 6.95], [-9.85, 3.93, 7.16], [-0.29, 5.63, 7.14], [-8.52, 1.99, 7.7], [-11.29, 7.88, 7.62], [-11.52, 4.01, 7.94], [-8.48, 6.05, 7.59], [-6.17, 2.25, 7.55], [-7.48, 4.22, 8.75], [-7.46, 7.49, 9.19], [-10.83, 4.11, 9.64], [-10.23, 7.25, 9.65], [-9.08, 1.68, 9.93], [-6.15, 5.97, 10.57], [-8.72, 3.92, 10.6], [-8.69, 7.86, 10.58], [-11.24, 1.93, 10.88], [-8.39, 6.09, 11.28], [-7.12, 0.53, 11.59], [-6.86, 3.48, 11.85], [-9.73, 0.33, 12.19], [-10.02, 3.34, 12.46], [-11.31, 5.71, 12.74], [-8.37, 1.88, 13.29], [0.0, 7.9, 13.38], [0.0, 3.92, 13.38], [-9.06, 5.96, 13.47], [-6.12, 2.12, 14.02], [-7.42, 4.49, 14.3], [-7.7, 7.5, 14.57], [-10.61, 4.33, 14.95], [-10.32, 7.34, 15.22], [-9.03, 1.74, 15.5], [-6.16, 5.88, 16.05], [-8.72, 3.93, 16.14], [-8.72, 7.92, 16.14], [-11.28, 1.99, 16.23], [-8.41, 6.13, 16.78], [-7.11, 0.52, 17.06], [-6.83, 3.54, 17.33], [-9.73, 0.36, 17.71], [-10.02, 3.38, 17.98], [-11.31, 5.74, 18.26], [-8.37, 1.91, 18.81], [0.0, 7.93, 18.9], [0.0, 3.95, 18.9], [-9.06, 5.99, 18.99], [-6.12, 2.16, 19.54], [-7.42, 4.52, 19.82], [-7.7, 7.54, 20.09], [-10.58, 4.37, 20.44], [-10.31, 7.29, 20.7], [-9.05, 1.74, 21.02], [-6.13, 5.91, 21.55], [-8.68, 3.93, 21.64], [-8.75, 7.92, 21.66], [-11.31, 2.01, 21.8], [-8.38, 6.13, 22.3], [-7.2, 0.56, 22.67], [-6.55, 3.56, 22.55], [-9.9, 0.32, 23.14], [-10.04, 3.42, 23.38], [-11.04, 5.59, 24.79], [-8.63, 1.9, 24.36], [-0.08, 7.8, 24.53], [0.01, 3.77, 24.45], [-8.78, 5.94, 24.56], [-5.62, 2.34, 25.22], [-7.66, 4.01, 24.84], [-8.07, 7.95, 25.4], [-3.5, 5.31, 39.18], [-5.67, 0.33, 39.17], [-6.52, 5.47, 37.53], [-4.59, 2.82, 37.72], [-5.55, 0.15, 35.86], [-3.63, 5.49, 35.86], [-4.59, 2.82, 34.21], [-6.53, 5.47, 34.21], [-3.62, 5.47, 32.48], [-5.56, 0.16, 32.48], [-6.56, 5.49, 30.82], [-4.6, 2.84, 30.84], [-5.52, 0.13, 29.1], [-3.69, 5.58, 28.95], [-4.65, 2.77, 27.5], [-6.26, 5.52, 27.29], [-11.25, 7.97, 39.18], [-1.8, 2.99, 39.17], [-2.65, 0.16, 37.53], [-0.71, 5.47, 37.72], [-1.67, 2.81, 35.86], [-11.38, 0.18, 35.86], [-0.71, 5.47, 34.21], [-2.65, 0.16, 34.21], [-11.37, 0.16, 32.48], [-1.68, 2.82, 32.48], [-2.62, 0.17, 30.82], [-0.61, 5.54, 30.64], [-1.7, 2.87, 29.06], [-11.53, 0.34, 28.7], [-0.86, 5.45, 27.11], [-2.69, 0.26, 27.26], [-7.37, 2.65, 39.18], [-9.55, 5.64, 39.17], [-10.39, 2.82, 37.53], [-8.46, 0.16, 37.72], [-9.42, 5.46, 35.86], [-7.51, 2.84, 35.86], [-8.46, 0.16, 34.21], [-10.4, 2.82, 34.21], [-7.49, 2.82, 32.48], [-9.43, 5.47, 32.48], [-10.42, 2.8, 30.79], [-8.45, 0.2, 30.88], [-9.53, 5.42, 28.88], [-7.6, 3.04, 28.87], [-8.41, 0.17, 27.57], [-10.36, 2.94, 27.13]], "largest_force_eV_per_A": 0.062}, "run_times": ["structure search with the learned potential PET-MAD and D3 (188 atoms): 1,082 s on 16 vCPUs (AMD EPYC).", "r²SCAN+rVV10 potentials and edges of a bulk crystal in our DFT code (20 atoms): 10 s on 16 vCPUs (Intel Xeon).", "HSE06 band edges of a bulk crystal in our DFT code (20 atoms): 14 s on 60 vCPUs (Intel Xeon).", "r²SCAN+rVV10 relaxation of a slab in our DFT code, 7 runs (48 to 188 atoms): 66 to 1,860 s each on 16 vCPUs (AMD EPYC).", "r²SCAN+rVV10 single point of a slab in our DFT code, 3 runs (188 atoms): 305 to 371 s each on 60 vCPUs (Intel Xeon).", "r²SCAN+rVV10 single point of a slab in our DFT code, 4 runs (48 to 140 atoms): 58 to 269 s each on 16 vCPUs (AMD EPYC, Intel Xeon)."]}